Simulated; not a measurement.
{"subject": "Segregation of N to the Σ5 (210)[001] symmetric tilt boundary of Au (fcc)", "series": ["Guests at the Σ5 (210)[001] symmetric tilt boundary of Au (fcc), in which the guest changes", "N at the grain boundaries of Au (fcc), in which the boundary changes", "N at the Σ5 (210)[001] symmetric tilt boundary of fcc metals, in which the host changes"], "method": "Plane-wave PAW r²SCAN, at a cutoff of 510 eV, with no spin–orbit coupling, zero-point energy or entropy. The periodic cell has 116 sites and one guest for every 0.76 nm² of the boundary, 8.2 Å from its images. Its size is fixed, and its second boundary, whose atoms are held, is 13.7 Å away. The learned potential PET-MAD proposed forms at the boundary from 82 starts. r²SCAN relaxed 6 of those forms, mostly the likeliest to be lowest. The perfect crystal, in a cell of 108 sites, was searched likewise. The starts had the guest both on sites and in holes, and an atom that it replaces goes to the perfect crystal. The boundary has more symmetry than the whole cell, so some of the forms that were relaxed may be near copies. Only the lowest of any that match is listed. A guest beside a vacancy wasn't tried, and a large one may lie lower there. Relaxations ran to 0.015 eV/Å, looser than the program's default, on 5 k-points with a Gaussian smearing of 0.25 eV. Each energy is a single point on 26 k-points, at a smearing of 0.15 eV, with a search for lower electronic states, extrapolated to no smearing. In those the program solves a few k-points and interpolates to the rest, which isn't its default, and the search's trials take a coarser mesh. The other cells' meshes are about as dense. The other methods are such single points on r²SCAN's lowest structures, scaled to their own volume of Au: PBEsol (480 eV, lengths × 0.9893) and RPBE (480 eV, lengths × 1.0183). Neighbours are an element's atoms up to 1.25 times as far as its nearest. A segregation energy is a form's energy less that of the guest's lowest form in the perfect crystal, so a negative one means that the boundary binds it. Whether the guest would dissolve or precipitate isn't tested.", "known_errors": "In our tests on 14 cases in metals, twice the area moved the lowest segregation energy by 0.04 eV on average (6% of the mean size, and at most 0.20 eV), and the change in the work of separation by 0.05 eV on average (5% of the mean size, and at most 0.39 eV). Harder searches on other potentials found a form over 0.05 eV lower, in the bulk or at the boundary, in none of 40 random cases, and on the faces in 1 of 40.", "lab_check": "This sort missed its lab check, of segregation energies in metals. Differences between guests' enthalpies in one metal were off by 0.43 eV, or 139% of their measured size. The median of three of our higher-energy boundaries stood for a polycrystal. Ours is the lowest site's energy at 0 K, while a measurement is made hot, and averages over many sites.", "clean_boundary": {"method": "r²SCAN", "crystal": "fcc", "sigma": 5, "disorientation_deg": 36.87, "energy_J_m2": 0.393, "excess_volume_A": 0.35, "work_of_separation_J_m2": 1.65, "roomiest_hole_radius_A": 2.23, "roomiest_hole_radius_in_the_bulk_A": 2.06, "repeat_in_coincidence_cells": 4, "found_by": "A search of 22,169 trials on interatomic potentials, ranked by the learned PET-MAD, varied the grains' slide, the boundary's number of atoms and its repeat, at the crystal's composition. r²SCAN relaxed the lowest candidates, and this is the lowest of those that ended soundly, or the simplest that ties with it. Another form lies within 3% of its energy."}, "in_the_perfect_crystal": [{"form": "interstitial", "r²SCAN": {"nearest_site_of_the_clean_cell_A": 1.78, "guest_to_neighbours_A": {"Au": [2.07, 2.07, 2.07, 2.07]}, "guest_Voronoi_volume_A3": 13.1, "largest_move_of_the_host_A": 0.29, "guest_Bader_charge_e": -0.8}}, {"form": "in place of Au", "r²SCAN": {"site_without_the_guest": {"neighbours": "12 Au at a mean 2.92 Å", "Voronoi_volume_A3": 17.5}, "guest_off_that_site_A": 1.33, "guest_to_neighbours_A": {"Au": [2.08, 2.08, 2.09]}, "guest_Voronoi_volume_A3": 16.3, "largest_move_of_the_host_A": 0.13, "guest_Bader_charge_e": -0.69, "above_the_lowest_eV": 0.33}}], "at_the_boundary": [{"form": "interstitial, 2.3 Å from the plane", "r²SCAN": {"nearest_site_of_the_clean_cell_A": 1.72, "guest_to_neighbours_A": {"Au": [2.07, 2.1, 2.11, 2.13]}, "guest_Voronoi_volume_A3": 13.7, "largest_move_of_the_host_A": 0.35, "guest_Bader_charge_e": -0.77, "segregation_energy_eV": -0.59}}, {"form": "off its site, 2.2 Å from the plane, with one Au site left empty 2.9 Å away", "r²SCAN": {"site_without_the_guest": {"neighbours": "10 Au at a mean 2.84 Å", "Voronoi_volume_A3": 17.5}, "guest_off_that_site_A": 2.85, "guest_to_neighbours_A": {"Au": [2.09, 2.09, 2.09, 2.13]}, "guest_Voronoi_volume_A3": 14.1, "largest_move_of_the_host_A": 1.2, "guest_Bader_charge_e": -0.77, "segregation_energy_eV": -0.51}}, {"form": "interstitial, 0.5 Å from the plane", "r²SCAN": {"nearest_site_of_the_clean_cell_A": 1.85, "guest_to_neighbours_A": {"Au": [2.16, 2.17, 2.24, 2.25, 2.29]}, "guest_Voronoi_volume_A3": 13.1, "largest_move_of_the_host_A": 0.32, "guest_Bader_charge_e": -0.78, "segregation_energy_eV": -0.44}}, {"form": "interstitial, 1.6 Å from the plane", "r²SCAN": {"nearest_site_of_the_clean_cell_A": 1.65, "guest_to_neighbours_A": {"Au": [2.09, 2.09, 2.12, 2.16]}, "guest_Voronoi_volume_A3": 13.7, "largest_move_of_the_host_A": 0.81, "guest_Bader_charge_e": -0.77, "segregation_energy_eV": -0.35}}], "lowest_form": {"segregation_energy_eV": {"r²SCAN": -0.59, "PBEsol": -0.73, "RPBE": -0.53}, "agreement": "The methods agree on the sign. In r²SCAN, PBEsol and RPBE the boundary binds the guest. They span 0.20 eV, or 27% of the largest."}, "cohesion": {"method": "The cell is parted at the weakest cut that was found for the clean boundary (others may be as weak) by 13 Å of vacuum, with a dipole correction, and relaxed. The change in the work of separation is the guest's energy on the faces less that in its lowest form at the boundary (Rice and Wang's measure), so a positive one strengthens it and a negative one embrittles it. This is ideal brittle parting, with no plasticity, and it matters only as far as the guest gathers there. r²SCAN relaxed 3 of the potential's forms on the faces.", "lab_check": "This sort passed its lab check, of the sign of a guest's effect on cohesion in metals. Most of those measurements are loose, and the size of the change is unchecked.", "with_the_guest_in_its_lowest_form_on_or_just_under_either_face": {"form": "added, 0.4 Å beyond the outermost plane of a face", "r²SCAN": {"guest_to_neighbours_A": {"Au": [2.03, 2.03, 2.03]}, "largest_move_of_the_host_A": 0.46, "guest_Bader_charge_e": -0.68, "change_in_work_function_eV": 0.35, "segregation_energy_eV": -1.24}, "change_in_work_of_separation_eV_per_guest": {"r²SCAN": -0.65, "PBEsol": -0.8, "RPBE": -0.67}, "at_this_coverage": {"r²SCAN": {"J_m2": -0.14, "percent_of_the_clean_work": -8.3}}, "agreement": "The methods agree on the sign. In r²SCAN, PBEsol and RPBE it lowers the work of separation of the boundary. They span 0.15 eV, or 19% of the largest."}, "with_the_guest_left_where_that_cut_finds_it": {"form": "added, 1.0 Å beyond the outermost plane of a face", "r²SCAN": {"guest_to_neighbours_A": {"Au": [2.01, 2.01, 2.03]}, "largest_move_of_the_host_A": 0.33, "guest_Bader_charge_e": -0.69, "change_in_work_function_eV": 0.35, "segregation_energy_eV": -1.18}, "change_in_work_of_separation_eV_per_guest": {"r²SCAN": -0.59, "PBEsol": -0.82, "RPBE": -0.65}, "at_this_coverage": {"r²SCAN": {"J_m2": -0.12, "percent_of_the_clean_work": -7.5}}, "agreement": "The methods agree on the sign. In r²SCAN, PBEsol and RPBE it lowers the work of this parting, which isn't the easiest. They span 0.23 eV, or 28% of the largest."}}, "structure": {"about": "The lowest form at the boundary, relaxed in r²SCAN, in Å, from the guest outwards. The boundary is normal to z.", "cell": [[8.249, 0.0, 0.0], [0.0, 9.223, 0.0], [0.0, 0.0, 27.448]], "atoms": "N 0.00 0.00 0.00; Au -1.23 1.66 0.13; Au -1.30 -1.52 -0.66; Au 1.09 0.03 1.80; Au 1.01 0.47 -1.81; Au -0.38 -2.40 2.01; Au 2.92 1.46 0.06; Au 2.95 -1.36 -0.83; Au 0.91 -3.32 -0.19; Au 0.89 3.21 -0.96; Au -3.41 -0.34 1.07; Au -3.19 0.47 -1.72; Au -0.62 2.30 2.83; Au 0.93 -2.27 -2.80; Au -1.13 -0.46 -3.55; Au -1.15 2.32 -2.73; Au -1.14 -0.35 3.69; Au 2.57 -2.43 1.84; Au 2.46 2.28 2.84; Au -3.27 2.37 1.81; Au -3.35 -3.18 0.14; Au -1.25 4.36 1.07; Au -1.20 -4.14 -1.83; Au 3.03 2.33 -2.73; Au -3.24 3.33 -0.89; Au 3.03 -0.46 -3.63; Au -3.19 -2.28 -2.71; Au -3.04 -2.37 2.85; Au 0.96 1.38 -4.52; Au 3.12 -0.37 3.65; Au 0.96 1.25 4.83; Au 2.87 4.19 0.91; Au 3.00 -4.12 -1.90; Au 1.00 -4.60 3.14; Au 0.92 4.18 -3.69; Au -3.17 1.38 -4.53; Au -1.12 -3.20 -4.60; Au -0.99 -3.19 4.64; Au -3.12 1.49 4.55; Au 0.95 -1.36 -5.52; Au 1.04 -1.44 5.49; Au 3.04 -3.22 4.53; Au 3.02 -3.19 -4.62; Au -3.18 4.18 -3.69; Au -3.04 4.24 3.76; Au -1.11 0.45 -6.32; Au -1.00 3.26 5.49; Au -3.14 -1.32 5.51; Au -1.11 3.24 -5.51; Au -3.17 -1.37 -5.51; Au -1.13 0.49 6.51; Au 3.04 3.27 5.43; Au 3.01 3.26 -5.47; Au 3.02 0.46 -6.39; Au 3.11 0.50 6.47; Au 1.04 -4.17 6.36; Au 1.01 2.32 -7.26; Au 0.95 -4.11 -6.45; Au -1.05 -2.27 7.37; Au -1.11 -2.22 -7.42; Au 1.01 2.35 7.42; Au -3.12 -4.10 6.44; Au -3.15 -4.11 -6.45; Au 3.07 -2.28 7.34; Au -3.22 2.33 -7.27; Au 3.02 -2.29 -7.37; Au 0.99 -0.42 8.28; Au -3.14 2.37 7.37; Au 0.94 -0.44 -8.30; Au -3.13 -0.44 -8.30; Au -3.13 -0.43 8.31; Au -1.10 1.55 -8.90; Au -1.06 4.18 8.24; Au -1.10 4.27 -8.30; Au -1.08 1.43 9.24; Au 3.02 4.17 -8.23; Au 3.06 4.18 8.25; Au 1.00 -3.20 9.16; Au 3.02 1.35 -9.20; Au 0.87 -3.16 -9.23; Au 3.06 1.43 9.23; Au -3.14 -3.20 9.18; Au -3.08 -3.16 -9.23; Au -1.07 -1.35 10.13; Au 1.02 3.18 -10.06; Au 3.03 -1.38 -10.07; Au 3.04 -1.34 10.09; Au 0.99 3.26 10.15; Au 0.43 0.53 -10.92; Au -1.10 -1.87 -10.80; Au -3.21 3.19 -10.06; Au -3.14 3.26 10.15; Au 0.97 0.51 11.06; Au -2.63 0.53 -10.91; Au -3.14 0.51 11.07; Au -1.08 -4.14 10.96; Au 3.02 -4.03 -10.85; Au 1.03 -2.28 11.90; Au 3.05 -4.15 11.03; Au -1.09 2.40 12.04; Au 3.02 0.58 -11.96; Au -1.10 2.74 -12.02; Au -3.20 -2.27 11.90; Au 3.04 2.33 12.00; Au 0.43 -4.08 -11.90; Au -2.63 -4.08 -11.91; Au 1.02 -1.43 -12.76; Au -1.09 -0.33 12.91; Au 3.03 -0.44 12.86; Au -3.21 -1.43 -12.76; Au 3.03 3.23 -12.75; Au 0.94 4.18 12.93; Au 0.88 1.46 -13.59; Au -1.10 -3.05 13.54; Au -3.12 4.17 12.93; Au -3.07 1.45 -13.59; Au 3.03 -3.26 -13.61"}, "run_times": ["relaxations with the learned potential PET-MAD, which propose the guest's sites, 4 runs (108 to 116 atoms): 55 to 278 s each on 16 vCPUs (AMD EPYC, Intel Xeon).", "r²SCAN relaxation, 4 runs (108 to 109 atoms): 115 to 502 s each on 8 vCPUs (AMD EPYC, Intel Xeon).", "r²SCAN single point, with a search for lower electronic states, in the DFT code, 4 runs (108 to 116 atoms): 341 to 1,994 s each on 16 vCPUs (AMD EPYC 9755, Intel Xeon).", "PBEsol stresses of the perfect crystal, for its lattice, in the DFT code (1 atoms): 5 s on 16 vCPUs (AMD EPYC).", "PBEsol single point, with a search for lower electronic states, in the DFT code, 2 runs (108 to 109 atoms): 267 to 287 s each on 16 vCPUs (AMD EPYC, Intel Xeon).", "RPBE stresses of the perfect crystal, for its lattice, in the DFT code (1 atoms): 8 s on 16 vCPUs (AMD EPYC).", "RPBE single point, with a search for lower electronic states, in the DFT code, 2 runs (108 to 109 atoms): 133 to 177 s each on 16 vCPUs (AMD EPYC, Intel Xeon).", "r²SCAN relaxation, 11 runs (116 to 117 atoms): 98 to 797 s each on 16 vCPUs (AMD EPYC, AMD EPYC 9755, Intel Xeon, Intel Xeon 6975P-C).", "r²SCAN relaxation, 4 runs (116 atoms): 14 to 21 s each on one H100.", "r²SCAN single point, with a search for lower electronic states, in the DFT code, 9 runs (116 to 117 atoms): 44 to 68 s each on one H100.", "PBEsol single point, with a search for lower electronic states, in the DFT code, 5 runs (116 to 117 atoms): 25 to 38 s each on one H100.", "RPBE single point, with a search for lower electronic states, in the DFT code, 5 runs (116 to 117 atoms): 33 to 45 s each on one H100."]}